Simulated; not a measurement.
{"subject": "a clean grain boundary", "material": "RhAl (CsCl type)", "boundary": "Σ19 (532)[-111] symmetric tilt boundary", "method": "Plane-wave PAW DFT in our DFT code, at 0 K, without vibrations or spin–orbit coupling. The cell is a periodic bicrystal of 100 atoms, with two equivalent boundaries about 12 Å apart. r²SCAN relaxed its atoms (to 0.01 eV/Å, from a shaken start in place of the program's test for saddles) and its third vector, with the other two held at r²SCAN's bulk lattice. The boundary's energy is the bicrystal's excess over the perfect crystal, on the same k-points in the plane. The work of separation is the energy to part one boundary into two faces in the same repeat, so it has no plastic work and no larger reconstruction. The faces are as the cut leaves them, and may keep part of the boundary. r²SCAN relaxed the faces on a coarser mesh, and their energy is on the bicrystal's. The values in PBEsol and RPBE are single points on r²SCAN's structures, scaled evenly to each method's own bulk volume. The bicrystal's mesh has 60 k-points, a Gaussian smearing of 0.15 eV is extrapolated to none, and the smooth cutoff's middle is 450 eV in r²SCAN, 450 eV in PBEsol and 450 eV in RPBE. The search for lower electronic states was on for these energies.", "search": "Potentials only proposed the structures. 355 trials, many with annealing, varied the grains' slide and the boundary's number of atoms, in repeats of up to 2 coincidence cells, at the crystal's own composition. Most ran on the learned potential NEP89, and the learned potential PET-MAD ranked the best. The first two searches, which were independent, ended on the same energy. r²SCAN relaxed 4 candidates, and this is the lowest that ended soundly, or the simplest within 0.003 J/m² plus 0.7% of it. The cut is the weakest that the potential found among 89 flat and wavy ones, with the two weakest compared in r²SCAN.", "lab_check": "Our energies of conducting compounds' boundaries have no lab check, as we found no usable measurement.", "our_tests": "These are of samples from all our crystals. Of 62 boundaries searched again, about three times as long and from other seeds, 4 fell by 3 to 5% in energy and no other by over 1%. In 30, grains 1.7 times as thick changed the energy by 1.3% on average (at most 6.5%), and the excess volume by 0.03 Å (10% of its mean). Relaxing 13 again, with no symmetry and the program's own tolerances and test for saddles, left 12 within 0.5%, while one grain of the other transformed. On six, VASP's r²SCAN was within 3% of our DFT code's in the work of separation, and in the energy within 4%, or 0.003 J/m² for a twin of 0.02.", "doubts": ["Its work of separation is an upper bound, as a larger repeat or a further search may find a weaker cut."], "geometry": {"relation": "The upper grain is the lower one turned by 180° about the boundary's normal.", "disorientation_deg": 46.8, "lower_grain's_directions": {"x": "[-111]", "y": "[1-78]"}, "r²SCAN_lattice_constants_A": [2.979, 2.979, 2.979], "in_series": ["symmetric tilt about [-111], at 46.8° (the tilt angle, which is 0° on (110))"]}, "boundary_energy_J_m2": {"r²SCAN": 1.346, "PBEsol": 1.296, "RPBE": 1.13}, "work_of_separation_J_m2": {"r²SCAN": 3.21, "PBEsol": 3.41, "RPBE": 2.61}, "agreement": "The methods agree on the sign of the boundary's energy, and span 16% of r²SCAN's value. The methods agree on the sign of the work of separation, and span 25% of r²SCAN's value.", "r²SCAN_form": {"about": "A bond joins unlike atoms within 3.22 Å, so any between like atoms go uncounted. An atom is disturbed if its nearest shells, of twelve or more atoms, lie, as a root mean square, over a tenth of the shortest bond from their places in either grain. A hole's radius is the distance from its middle to the nearest nucleus. Counts are for one boundary.", "excess_volume_A3_per_A2": 0.33, "repeat_in_coincidence_cells": 1, "repeat's_area_A2": 54.7, "the_boundary's_plane_is": "no mirror or glide plane", "disturbed_atoms_per_nm2": 32.9, "net_bonds_missing_per_nm2": 14.6, "bonds_cut_in_separation_per_nm2": 21.9, "shortest_distances_A": {"bicrystal": {"Al–Al": 2.63, "Al–Rh": 2.41, "Rh–Rh": 2.69}, "bulk": {"Al–Al": 2.98, "Al–Rh": 2.58, "Rh–Rh": 2.98}}, "roomiest_hole's_radius_A": {"bicrystal": 2.1, "bulk": 1.67}}, "r²SCAN_sites": {"about": "The 12 most disturbed of the boundary's unlike sites, and then the bulk's.", "columns": ["element", "height_over_the_boundary_A", "in_each_repeat", "bonds", "shortest_bond_A", "mean_bond_A", "voronoi_volume_A3", "bader_charge_e"], "rows": [["Rh", 0.19, 1, 7, 2.41, 2.52, 13.4, -2.54], ["Al", 0.16, 1, 7, 2.43, 2.56, 13.8, 2.05], ["Al", 0.3, 1, 8, 2.57, 2.66, 14.4, 1.98], ["Rh", 0.31, 1, 8, 2.57, 2.63, 14.2, -2.21], ["Al", 0.55, 1, 7, 2.59, 2.7, 16.2, 1.81], ["Rh", 0.84, 1, 7, 2.51, 2.61, 15.2, -2.12], ["Rh", -1.12, 1, 7, 2.55, 2.62, 14.8, -2.0], ["Al", -1.05, 1, 7, 2.56, 2.68, 15.3, 1.79], ["Rh", -1.07, 1, 7, 2.47, 2.56, 13.2, -1.95], ["Al", -1.06, 1, 7, 2.52, 2.55, 13.2, 2.08], ["Rh", 1.61, 1, 7, 2.46, 2.58, 13.4, -1.9], ["Al", 1.57, 1, 7, 2.47, 2.56, 13.3, 2.07], ["Rh", "bulk", null, 8, 2.58, 2.58, 13.2, -2.15], ["Al", "bulk", null, 8, 2.58, 2.58, 13.2, 2.15]]}, "r²SCAN_other_forms": [{"repeat_in_coincidence_cells": 1, "boundary_energy_J_m2": 1.589, "excess_volume_A3_per_A2": 0.36}, {"repeat_in_coincidence_cells": 1, "boundary_energy_J_m2": 1.646, "excess_volume_A3_per_A2": 0.32}], "r²SCAN_structure": {"about": "The relaxed bicrystal, in Cartesian Å. One boundary lies at z = 12.41, and the other at about 0.", "cell": [[5.159, 0.0, 0.0], [1.72, 10.601, 0.0], [0.0, 0.0, 24.817]], "atoms": ["Al 5.17 8.95 0.16", "Rh 2.61 8.81 0.19", "Al 5.19 4.73 0.30", "Rh 2.62 4.77 0.31", "Al 5.22 0.65 0.55", "Rh 2.63 0.71 0.84", "Al 1.74 6.95 1.57", "Rh 4.31 6.98 1.61", "Al 1.72 2.84 1.80", "Rh 4.31 2.83 1.83", "Al 3.49 9.30 2.42", "Rh 6.05 9.26 2.46", "Al 3.44 5.00 2.82", "Rh 0.87 5.02 2.86", "Al 3.43 0.89 3.24", "Rh 0.86 0.88 3.28", "Al 5.18 7.29 3.89", "Rh 2.59 7.28 3.93", "Al 5.14 3.08 4.24", "Rh 2.57 3.09 4.28", "Rh 4.30 9.53 4.82", "Al 1.73 9.52 4.83", "Al 1.71 5.33 5.27", "Rh 4.29 5.33 5.29", "Al 1.69 1.14 5.69", "Rh 4.29 1.13 5.70", "Rh 6.00 7.58 6.30", "Al 3.44 7.58 6.31", "Al 3.40 3.37 6.66", "Rh 0.84 3.38 6.66", "Rh 2.58 9.78 7.24", "Al 5.16 9.77 7.29", "Rh 2.54 5.65 7.70", "Al 5.14 5.65 7.72", "Rh 2.55 1.39 8.06", "Al 5.10 1.40 8.06", "Rh 4.27 7.84 8.76", "Al 1.71 7.85 8.80", "Rh 4.24 3.70 8.98", "Al 1.67 3.67 9.04", "Rh 5.99 10.03 9.70", "Al 3.41 10.01 9.89", "Rh 5.97 5.90 10.18", "Al 3.41 5.90 10.21", "Rh 0.82 1.70 10.31", "Al 3.39 1.67 10.35", "Rh 2.53 8.08 11.29", "Rh 2.55 3.82 11.34", "Al 5.12 3.84 11.35", "Al 5.09 8.11 11.36", "Al 1.71 1.65 12.57", "Rh 4.27 1.79 12.60", "Al 1.69 5.87 12.71", "Rh 4.26 5.83 12.72", "Al 1.66 9.95 12.96", "Rh 4.25 9.89 13.25", "Al 5.14 3.65 13.98", "Rh 2.57 3.62 14.02", "Al 5.16 7.76 14.20", "Rh 2.57 7.77 14.24", "Al 3.39 1.30 14.83", "Rh 0.83 1.34 14.87", "Al 3.44 5.60 15.23", "Rh 6.01 5.58 15.27", "Al 3.45 9.71 15.65", "Rh 6.02 9.72 15.69", "Al 1.70 3.31 16.30", "Rh 4.29 3.32 16.34", "Al 1.74 7.52 16.64", "Rh 4.31 7.51 16.69", "Rh 2.57 1.07 17.23", "Al 5.14 1.08 17.24", "Al 5.17 5.27 17.68", "Rh 2.59 5.27 17.69", "Al 5.19 9.46 18.10", "Rh 2.59 9.47 18.11", "Rh 0.88 3.02 18.71", "Al 3.44 3.02 18.72", "Al 3.48 7.23 19.07", "Rh 6.04 7.22 19.07", "Rh 4.30 0.82 19.65", "Al 1.72 0.83 19.70", "Rh 4.34 4.95 20.11", "Al 1.74 4.95 20.12", "Rh 4.32 9.21 20.47", "Al 1.78 9.21 20.47", "Rh 2.60 2.76 21.17", "Al 5.17 2.75 21.21", "Rh 2.63 6.90 21.39", "Al 5.21 6.93 21.45", "Rh 0.89 0.57 22.11", "Al 3.46 0.59 22.29", "Rh 0.90 4.70 22.59", "Al 3.47 4.70 22.62", "Rh 6.06 8.91 22.72", "Al 3.49 8.93 22.76", "Rh 4.35 2.52 23.70", "Rh 4.33 6.78 23.75", "Al 1.76 6.76 23.76", "Al 1.79 2.49 23.77"]}, "run_times": ["search for the boundary's low forms, on the learned potential NEP89 (in LAMMPS) and the learned potential PET-MAD, 2 runs: 514 to 589 s each on 16 vCPUs (AMD EPYC).", "r²SCAN relaxation of the bulk, in our DFT code (2 atoms): 17 s on 16 vCPUs (AMD EPYC).", "r²SCAN relaxation of one form of the boundary, with single points of it and of the perfect crystal, in our DFT code, 3 runs (100 to 104 atoms): 292 to 316 s each on 16 vCPUs (AMD EPYC).", "r²SCAN relaxation of one form of the boundary, with single points of it and of the perfect crystal, in our DFT code (196 atoms): 457 s on 32 vCPUs (Intel Xeon).", "r²SCAN single points of the bicrystal and the perfect crystal, in our DFT code, 3 runs (100 to 104 atoms): 293 to 448 s each on 32 vCPUs (AMD EPYC).", "search for the weakest cut, on the learned potential PET-MAD (100 atoms): 84 s on 16 vCPUs (AMD EPYC).", "r²SCAN relaxation and single point of the cleaved cell, in our DFT code, 2 runs (100 atoms): 542 to 586 s each on 32 vCPUs (AMD EPYC, Intel Xeon).", "PBEsol relaxation of the bulk, in our DFT code (2 atoms): 13 s on 16 vCPUs (AMD EPYC).", "PBEsol single points of the bicrystal and the perfect crystal, in our DFT code (100 atoms): 431 s on 16 vCPUs (AMD EPYC).", "PBEsol single point of the cleaved cell, in our DFT code (100 atoms): 245 s on 32 vCPUs (AMD EPYC).", "RPBE relaxation of the bulk, in our DFT code (2 atoms): 14 s on 16 vCPUs (AMD EPYC).", "RPBE single points of the bicrystal and the perfect crystal, in our DFT code (100 atoms): 363 s on 16 vCPUs (AMD EPYC).", "RPBE single point of the cleaved cell, in our DFT code (100 atoms): 246 s on 32 vCPUs (AMD EPYC)."]}